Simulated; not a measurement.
{"series": "Diffusion of W along the Σ5 (210)[001] symmetric tilt boundary of metals", "what_changes": "the host", "about": "These values are gathered from the members' own records, and the series may have further members that aren't given here. A pair of members is compared in the methods that have both. The methods disagree on it if two put it in opposite orders, each by more than any stated margin, and it's otherwise too close to tell if one is within that margin. Signs are counted likewise. A percentage is null where the mean size is within the margin. Agreement between methods doesn't show that they're right.", "quantities": [{"quantity": "activation energy in the easiest direction, in eV", "methods_and_checks": ["r²SCAN forms and saddles in the DFT code, from a learned potential's search, with the other methods as single points on those structures, scaled to their own lattices. They're at 0 K, with one defect in a small periodic cell. Each activation energy counts from the lowest state in its own cell, so a boundary that binds the mover can have a higher one than the crystal and still carry more. H, B, C, N and O were made to travel only as interstitials. This sort missed its lab check, of activation energies in metals. Differences between guests in one metal were off by 0.41 eV, or 148% of their measured size. Differences between metals' self-diffusion were off by 0.50 eV, or 54% of their measured size. Most guests' measurements are of the triple product, which includes segregation, and were compared with the route's top over the guest in the perfect crystal. The median of three of our higher-energy boundaries stood for a polycrystal. Each was taken in its easiest direction, though a real polycrystal needs the harder ones too."], "members": [{"member": "Cu (fcc)", "r²SCAN": 1.08, "PBEsol": 1.08, "RPBE": 0.86}, {"member": "Mo (bcc)", "note": "For W in place of Mo, with one Mo vacancy, at the boundary: in this narrow cell it can travel through its periodic image, by a closed row of displaced atoms or by leaving a part of itself behind, which is no lone defect's route. Such forms, and the hops whose proposed paths do so, were set aside. ", "r²SCAN": 2.86, "PBEsol": 2.89, "RPBE": 2.71}, {"member": "Rh (fcc)", "r²SCAN": 2.21, "PBEsol": 2.43, "RPBE": 2.02}, {"member": "Ir (fcc)", "r²SCAN": 3.0, "PBEsol": 3.12, "RPBE": 2.79}], "agreement": {"margin": 0.05, "all methods": {"on_each_member's_sign": {"agree": 4, "disagree": 0}, "on_each_pair's_order": {"agree": 6, "disagree": 0}}, "PBEsol against r²SCAN": {"on_each_member's_sign": {"agree": 4, "disagree": 0}, "on_each_pair's_order": {"agree": 6, "disagree": 0}, "mean_difference": 0.0925, "mean_absolute_difference_as_percent_of_the_mean_size": 4.0, "mean_absolute_difference_in_changes_between_members_as_percent_of_their_mean_size": 11.7}, "RPBE against r²SCAN": {"on_each_member's_sign": {"agree": 4, "disagree": 0}, "on_each_pair's_order": {"agree": 6, "disagree": 0}, "mean_difference": -0.192, "mean_absolute_difference_as_percent_of_the_mean_size": 8.4, "mean_absolute_difference_in_changes_between_members_as_percent_of_their_mean_size": 3.6}}}, {"quantity": "segregation energy of the lowest state, in eV (negative where it's bound)", "methods_and_checks": ["r²SCAN forms and saddles in the DFT code, from a learned potential's search, with the other methods as single points on those structures, scaled to their own lattices. They're at 0 K, with one defect in a small periodic cell. Each activation energy counts from the lowest state in its own cell, so a boundary that binds the mover can have a higher one than the crystal and still carry more. H, B, C, N and O were made to travel only as interstitials. This sort missed its lab check, of activation energies in metals. Differences between guests in one metal were off by 0.41 eV, or 148% of their measured size. Differences between metals' self-diffusion were off by 0.50 eV, or 54% of their measured size. Most guests' measurements are of the triple product, which includes segregation, and were compared with the route's top over the guest in the perfect crystal. The median of three of our higher-energy boundaries stood for a polycrystal. Each was taken in its easiest direction, though a real polycrystal needs the harder ones too."], "members": [{"member": "Cu (fcc)", "r²SCAN": -0.32, "PBEsol": -0.34, "RPBE": -0.16}, {"member": "Mo (bcc)", "note": "For W in place of Mo, with one Mo vacancy, at the boundary: in this narrow cell it can travel through its periodic image, by a closed row of displaced atoms or by leaving a part of itself behind, which is no lone defect's route. Such forms, and the hops whose proposed paths do so, were set aside. ", "r²SCAN": -0.01, "PBEsol": -0.02, "RPBE": -0.01}, {"member": "Rh (fcc)", "r²SCAN": -0.06, "PBEsol": -0.08, "RPBE": -0.06}, {"member": "Ir (fcc)", "r²SCAN": -0.11, "PBEsol": -0.12, "RPBE": -0.1}], "agreement": {"margin": 0.05, "all methods": {"on_each_member's_sign": {"agree": 3, "disagree": 0, "too_close_to_tell": 1}, "on_each_pair's_order": {"agree": 4, "disagree": 0, "too_close_to_tell": 2}}, "PBEsol against r²SCAN": {"on_each_member's_sign": {"agree": 3, "disagree": 0, "too_close_to_tell": 1}, "on_each_pair's_order": {"agree": 4, "disagree": 0, "too_close_to_tell": 2}, "mean_difference": -0.015, "mean_absolute_difference_as_percent_of_the_mean_size": 12.0, "mean_absolute_difference_in_changes_between_members_as_percent_of_their_mean_size": 4.1}, "RPBE against r²SCAN": {"on_each_member's_sign": {"agree": 3, "disagree": 0, "too_close_to_tell": 1}, "on_each_pair's_order": {"agree": 4, "disagree": 0, "too_close_to_tell": 2}, "mean_difference": 0.0425, "mean_absolute_difference_as_percent_of_the_mean_size": 34.0, "mean_absolute_difference_in_changes_between_members_as_percent_of_their_mean_size": 50.0}}}, {"quantity": "activation energy in the easiest direction less the perfect crystal's, in eV", "methods_and_checks": ["r²SCAN forms and saddles in the DFT code, from a learned potential's search, with the other methods as single points on those structures, scaled to their own lattices. They're at 0 K, with one defect in a small periodic cell. Each activation energy counts from the lowest state in its own cell, so a boundary that binds the mover can have a higher one than the crystal and still carry more. H, B, C, N and O were made to travel only as interstitials. This sort missed its lab check, of activation energies in metals. Differences between guests in one metal were off by 0.41 eV, or 148% of their measured size. Differences between metals' self-diffusion were off by 0.50 eV, or 54% of their measured size. Most guests' measurements are of the triple product, which includes segregation, and were compared with the route's top over the guest in the perfect crystal. The median of three of our higher-energy boundaries stood for a polycrystal. Each was taken in its easiest direction, though a real polycrystal needs the harder ones too."], "members": [{"member": "Cu (fcc)", "r²SCAN": -1.19, "PBEsol": -1.28, "RPBE": -1.25}, {"member": "Mo (bcc)", "note": "For W in place of Mo, with one Mo vacancy, at the boundary: in this narrow cell it can travel through its periodic image, by a closed row of displaced atoms or by leaving a part of itself behind, which is no lone defect's route. Such forms, and the hops whose proposed paths do so, were set aside. ", "r²SCAN": -1.85, "PBEsol": -1.58, "RPBE": -1.5}, {"member": "Rh (fcc)", "r²SCAN": -1.96, "PBEsol": -2.01, "RPBE": -1.88}, {"member": "Ir (fcc)", "r²SCAN": -1.86, "PBEsol": -2.04, "RPBE": -1.79}], "agreement": {"margin": 0.05, "all methods": {"on_each_member's_sign": {"agree": 4, "disagree": 0}, "on_each_pair's_order": {"agree": 4, "disagree": 0, "too_close_to_tell": 2}}, "PBEsol against r²SCAN": {"on_each_member's_sign": {"agree": 4, "disagree": 0}, "on_each_pair's_order": {"agree": 4, "disagree": 0, "too_close_to_tell": 2}, "mean_difference": -0.0125, "mean_absolute_difference_as_percent_of_the_mean_size": 8.6, "mean_absolute_difference_in_changes_between_members_as_percent_of_their_mean_size": 59.9}, "RPBE against r²SCAN": {"on_each_member's_sign": {"agree": 4, "disagree": 0}, "on_each_pair's_order": {"agree": 5, "disagree": 0, "too_close_to_tell": 1}, "mean_difference": 0.11, "mean_absolute_difference_as_percent_of_the_mean_size": 8.2, "mean_absolute_difference_in_changes_between_members_as_percent_of_their_mean_size": 53.4}}}, {"quantity": "activation energy of that mover's dilute flux in the easiest direction less the perfect crystal's, in eV (with the segregation energy counted)", "methods_and_checks": ["r²SCAN forms and saddles in the DFT code, from a learned potential's search, with the other methods as single points on those structures, scaled to their own lattices. They're at 0 K, with one defect in a small periodic cell. Each activation energy counts from the lowest state in its own cell, so a boundary that binds the mover can have a higher one than the crystal and still carry more. H, B, C, N and O were made to travel only as interstitials. This sort missed its lab check, of activation energies in metals. Differences between guests in one metal were off by 0.41 eV, or 148% of their measured size. Differences between metals' self-diffusion were off by 0.50 eV, or 54% of their measured size. Most guests' measurements are of the triple product, which includes segregation, and were compared with the route's top over the guest in the perfect crystal. The median of three of our higher-energy boundaries stood for a polycrystal. Each was taken in its easiest direction, though a real polycrystal needs the harder ones too."], "members": [{"member": "Cu (fcc)", "r²SCAN": -1.51, "PBEsol": -1.62, "RPBE": -1.41}, {"member": "Mo (bcc)", "note": "For W in place of Mo, with one Mo vacancy, at the boundary: in this narrow cell it can travel through its periodic image, by a closed row of displaced atoms or by leaving a part of itself behind, which is no lone defect's route. Such forms, and the hops whose proposed paths do so, were set aside. ", "r²SCAN": -1.86, "PBEsol": -1.6, "RPBE": -1.51}, {"member": "Rh (fcc)", "r²SCAN": -2.02, "PBEsol": -2.09, "RPBE": -1.94}, {"member": "Ir (fcc)", "r²SCAN": -1.97, "PBEsol": -2.15, "RPBE": -1.89}], "agreement": {"margin": 0.05, "all methods": {"on_each_member's_sign": {"agree": 4, "disagree": 0}, "on_each_pair's_order": {"agree": 4, "disagree": 0, "too_close_to_tell": 2}}, "PBEsol against r²SCAN": {"on_each_member's_sign": {"agree": 4, "disagree": 0}, "on_each_pair's_order": {"agree": 4, "disagree": 0, "too_close_to_tell": 2}, "mean_difference": -0.025, "mean_absolute_difference_as_percent_of_the_mean_size": 8.4, "mean_absolute_difference_in_changes_between_members_as_percent_of_their_mean_size": 82.9}, "RPBE against r²SCAN": {"on_each_member's_sign": {"agree": 4, "disagree": 0}, "on_each_pair's_order": {"agree": 5, "disagree": 0, "too_close_to_tell": 1}, "mean_difference": 0.153, "mean_absolute_difference_as_percent_of_the_mean_size": 8.3, "mean_absolute_difference_in_changes_between_members_as_percent_of_their_mean_size": 50.6}}}]}